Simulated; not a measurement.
{"series": "The (100) films of Co (fcc)", "what_changes": "the thickness", "about": "These values are gathered from the members' own records, and the series may have further members that aren't given here. A pair of members is compared in the methods that have both. The methods disagree on it if two put it in opposite orders, each by more than any stated margin, and it's otherwise too close to tell if one is within that margin. Signs are counted likewise. A percentage is null where the mean size is within the margin. Agreement between methods doesn't show that they're right.", "quantities": [{"quantity": "the ballistic conductance per area along [011], in 1/(fΩ m²)", "methods_and_checks": ["Plane-wave DFT in VASP, for perfect, free-standing cuts through the crystal, relaxed in PBEsol in their shortest repeat, and scaled to each other method's lattice. Sizes are nominal. The ballistic conductance counts the open channels at 300 K, and isn't a resistivity. It hasn't been checked against measurements."], "members": [{"member": "0.52 nm, of Co3", "PBEsol": 1.89, "r²SCAN": 1.17, "RPBE": 1.63}, {"member": "0.69 nm, of Co4", "note": "A start with moments didn't settle or gave no result, so a lower magnetic state may be missed.", "PBEsol": 1.57, "r²SCAN": 1.36, "RPBE": 1.45}, {"member": "1.21 nm, of Co7", "PBEsol": 1.42, "r²SCAN": 1.24, "RPBE": 1.31}, {"member": "1.73 nm, of Co10", "PBEsol": 1.46, "r²SCAN": 1.24, "RPBE": 1.39}, {"member": "2.94 nm, of Co17", "note": "A start with moments didn't settle or gave no result, so a lower magnetic state may be missed.", "PBEsol": 1.44, "r²SCAN": 1.23, "RPBE": 1.39}], "agreement": {"margin": 0.05, "all methods": {"on_each_member's_sign": {"agree": 5, "disagree": 0}, "on_each_pair's_order": {"agree": 3, "disagree": 4, "too_close_to_tell": 3}}, "r²SCAN against PBEsol": {"on_each_member's_sign": {"agree": 5, "disagree": 0}, "on_each_pair's_order": {"agree": 3, "disagree": 4, "too_close_to_tell": 3}, "mean_difference": -0.308, "mean_absolute_difference_as_percent_of_the_mean_size": 19.8, "mean_absolute_difference_in_changes_between_members_as_percent_of_their_mean_size": 101.9}, "RPBE against PBEsol": {"on_each_member's_sign": {"agree": 5, "disagree": 0}, "on_each_pair's_order": {"agree": 7, "disagree": 0, "too_close_to_tell": 3}, "mean_difference": -0.122, "mean_absolute_difference_as_percent_of_the_mean_size": 7.8, "mean_absolute_difference_in_changes_between_members_as_percent_of_their_mean_size": 43.9}}}, {"quantity": "the ballistic conductance per area along [001], in 1/(fΩ m²)", "methods_and_checks": ["Plane-wave DFT in VASP, for perfect, free-standing cuts through the crystal, relaxed in PBEsol in their shortest repeat, and scaled to each other method's lattice. Sizes are nominal. The ballistic conductance counts the open channels at 300 K, and isn't a resistivity. It hasn't been checked against measurements."], "members": [{"member": "0.52 nm, of Co3", "PBEsol": 1.85, "r²SCAN": 1.16, "RPBE": 1.58}, {"member": "0.69 nm, of Co4", "note": "A start with moments didn't settle or gave no result, so a lower magnetic state may be missed.", "PBEsol": 1.58, "r²SCAN": 1.29, "RPBE": 1.45}, {"member": "1.21 nm, of Co7", "PBEsol": 1.47, "r²SCAN": 1.21, "RPBE": 1.35}, {"member": "1.73 nm, of Co10", "PBEsol": 1.51, "r²SCAN": 1.21, "RPBE": 1.43}, {"member": "2.94 nm, of Co17", "note": "A start with moments didn't settle or gave no result, so a lower magnetic state may be missed.", "PBEsol": 1.51, "r²SCAN": 1.21, "RPBE": 1.44}], "agreement": {"margin": 0.05, "all methods": {"on_each_member's_sign": {"agree": 5, "disagree": 0}, "on_each_pair's_order": {"agree": 1, "disagree": 1, "too_close_to_tell": 8}}, "r²SCAN against PBEsol": {"on_each_member's_sign": {"agree": 5, "disagree": 0}, "on_each_pair's_order": {"agree": 3, "disagree": 1, "too_close_to_tell": 6}, "mean_difference": -0.368, "mean_absolute_difference_as_percent_of_the_mean_size": 23.2, "mean_absolute_difference_in_changes_between_members_as_percent_of_their_mean_size": 104.8}, "RPBE against PBEsol": {"on_each_member's_sign": {"agree": 5, "disagree": 0}, "on_each_pair's_order": {"agree": 5, "disagree": 0, "too_close_to_tell": 5}, "mean_difference": -0.134, "mean_absolute_difference_as_percent_of_the_mean_size": 8.5, "mean_absolute_difference_in_changes_between_members_as_percent_of_their_mean_size": 54.2}}}, {"quantity": "the excess energy over the bulk and any surplus element, for the nominal surface, as a mean of both faces, in J/m²", "methods_and_checks": ["Plane-wave DFT in VASP, for perfect, free-standing cuts through the crystal, relaxed in PBEsol in their shortest repeat, and scaled to each other method's lattice. Sizes are nominal. The ballistic conductance counts the open channels at 300 K, and isn't a resistivity. It hasn't been checked against measurements."], "members": [{"member": "0.52 nm, of Co3", "PBEsol": 2.99, "r²SCAN": 2.46, "RPBE": 2.25}, {"member": "0.69 nm, of Co4", "note": "A start with moments didn't settle or gave no result, so a lower magnetic state may be missed.", "PBEsol": 2.94, "r²SCAN": 2.46, "RPBE": 2.19}, {"member": "1.21 nm, of Co7", "PBEsol": 2.94, "r²SCAN": 2.44, "RPBE": 2.19}, {"member": "1.73 nm, of Co10", "PBEsol": 2.94, "r²SCAN": 2.44, "RPBE": 2.19}, {"member": "2.94 nm, of Co17", "note": "A start with moments didn't settle or gave no result, so a lower magnetic state may be missed.", "PBEsol": 2.94, "r²SCAN": 2.45, "RPBE": 2.19}], "agreement": {"margin": 0.03, "all methods": {"on_each_member's_sign": {"agree": 5, "disagree": 0}, "on_each_pair's_order": {"agree": 0, "disagree": 0, "too_close_to_tell": 10}}, "r²SCAN against PBEsol": {"on_each_member's_sign": {"agree": 5, "disagree": 0}, "on_each_pair's_order": {"agree": 0, "disagree": 0, "too_close_to_tell": 10}, "mean_difference": -0.5, "mean_absolute_difference_as_percent_of_the_mean_size": 16.9, "mean_absolute_difference_in_changes_between_members_as_percent_of_their_mean_size": null}, "RPBE against PBEsol": {"on_each_member's_sign": {"agree": 5, "disagree": 0}, "on_each_pair's_order": {"agree": 4, "disagree": 0, "too_close_to_tell": 6}, "mean_difference": -0.748, "mean_absolute_difference_as_percent_of_the_mean_size": 25.4, "mean_absolute_difference_in_changes_between_members_as_percent_of_their_mean_size": null}}}]}